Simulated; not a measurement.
{"formula": "Ba2SiO4", "space_group": "Pnma", "property": "elastic stiffness", "method": {"name": "r²SCAN, from the stresses under strains of about 1% with the atoms relaxed, at 0 K", "program": "dft", "known_error": "In our tests of r²SCAN on semiconductors and insulators without moments, the bulk modulus was typically 6% from the measured one (167 crystals), and the shear modulus 4%, mostly too high (57)."}, "notes": ["The constants are the independent ones, in Voigt's notation, with x along a and y in the plane of a and b.", "The first three moduli are a polycrystal's, as Hill's means of Reuss's and Voigt's bounds, and they give the sound speeds and the Debye temperature. The hydrostatic bulk modulus is a single crystal's, in the limit of zero pressure. The minimum conductivity is Cahill's estimate of what vibrations alone would carry in the same solid fully disordered, at high temperature, and isn't the crystal's.", "An elastically stable crystal can still have unstable vibrations.", "The remaining notes are on the crystal's structure and ground state.", "The gap in r²SCAN is typically 20 to 30% too narrow, by our tests."], "structure": {"cell": {"a": 7.521, "b": 5.802, "c": 10.257}, "sites": [["Ba", "4c", 0.0086, 0.25, 0.1943], ["Ba", "4c", 0.339, 0.25, 0.9155], ["Si", "4c", 0.272, 0.25, 0.5794], ["O", "4c", 0.1941, 0.25, 0.4291], ["O", "4c", 0.4885, 0.25, 0.584], ["O", "8d", 0.1928, 0.0189, 0.6498]], "relaxed_in": "r²SCAN", "starting_structure": "a guess, made by putting other elements into another crystal's structure, and relaxing or resizing it with learned potentials"}, "values": {"bulk_modulus_GPa": 80.1, "shear_modulus_GPa": 37.8, "young_modulus_GPa": 97.9, "poisson_ratio": 0.3, "elastically_stable": true, "elastic_constants_GPa": {"C11": 165, "C12": 56.5, "C13": 54.7, "C22": 128, "C23": 47.1, "C33": 120, "C44": 22.2, "C55": 43.4, "C66": 45.6}, "density_g_per_cm3": 5.44, "hydrostatic_bulk_modulus_GPa": 79.1, "bulk_modulus_bounds_GPa": [79.1, 81.1], "shear_modulus_bounds_GPa": [36.2, 39.3], "universal_anisotropy_index": 0.44, "bulk_over_shear_modulus": 2.12, "young_moduli_along_x_y_z_GPa": [129, 101, 94.6], "linear_compressibilities_along_x_y_z_per_TPa": [2.72, 4.66, 5.26], "longitudinal_sound_speed_km_per_s": 4.9, "transverse_sound_speed_km_per_s": 2.63, "mean_sound_speed_km_per_s": 2.94, "debye_temperature_K": 348, "minimum_lattice_thermal_conductivity_W_per_m_K": 0.89}, "measured": ["Measured: density 5.4 g/cm³."], "ground_state": {"method": "r²SCAN", "program": "dft", "energy_above_hull_meV_per_atom": 0, "magnetic_order": "none"}, "notes_on_the_results": {"notes": ["The remaining notes are on the crystal's structure and ground state.", "The crystal's relaxation began in space group P2_1/c with 28 atoms in the primitive cell, and ended within 0.03 Å of the higher symmetry of space group Pnma."]}, "run_times": {"this_property": ["r²SCAN relaxation in a fixed cell for the elastic constants, 9 runs (28 atoms, 54 k-points): from 11 s (1 step) to 34 s (5 steps) on 16 vCPUs (AMD EPYC), summing to 3.7 min."]}}